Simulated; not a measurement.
{"title": "Ordered monolayers of R–COOH (R = phenyl) on bare rutile SnO₂(110)", "method": "Plane-wave PAW DFT in VASP 6.6.1, at 0 K with no vibrations. rev-vdW-DF2 relaxed the structures, and r²SCAN+rVV10, optB88-vdW and BEEF-vdW are single points on those. The three vdW-DFs use VASP's recommended PAW datasets at 500 eV, and r²SCAN+rVV10 harder ones at 600 eV. The single points have real-space projectors, a dipole correction and on a metal a finer mesh of k-points than the relaxations. Smearing is Gaussian, of 0.15 eV on a metal and otherwise 0.03, and energies are extrapolated to none. At each density, rigid molecules with extended chains were packed from random starts, the learned potential PET-MAD-S with D3 relaxed and varied the best of those, and DFT relaxed the lowest few. The free molecule is the lowest of up to four conformers, with its chain extended. A second search on the potential began from the lowest arrangements of the heads and their protons that it had found with ethyl tails.", "known_errors": "This kind of calculation missed our marks against measured monolayers, each of which was compared at its measured density, or else at the one with the lowest energy per molecule. For 33 layers the change of work function was off by 0.5 to 0.6 eV (69 to 87%, by the functional), mostly too negative, which is about as poor as guessing one value. Only 8 of those were measured from a clean face, and there rev-vdW-DF2 was off by 0.4 eV (56%). The tilts of 22 were off by 23° (109%), mostly too large. The thicknesses of 13 were off by 18%, and the densities of 18 by 19%, both mostly too small. The energies are unchecked. A second, harder search of 55 random layers found a packing over 0.1 eV lower for 3 of them, by up to 0.3 eV (16%). It moved their changes of work function, which depend strongly on the packing, by about 0.14 eV (12%) on average, and by up to 1.6 eV. Finer k-points moved 16 layers' energies by at most 0.02 eV (0.3% on average). The layer is a perfect crystal with at most three molecules in its cell, on a flat face. So small a cell can space the heads unevenly, which overstates a layer's crowding. A real layer has disordered chains, domains and pinholes, and may rebuild the face, as thiolates do on Cu, Ag and Au by binding adatoms. The search started from the stated form of the head, with acidic protons free to move, so another form may be lower. No barrier to forming the layer, or to its falling apart, was calculated. The energies leave out the entropy that a gas loses on binding, and any solvent, so they don't by themselves say which density forms. ", "face": {"name": "bare rutile SnO₂(110)", "made": "The slab was cut from the bulk crystal, with 4 trilayers, of which the lowest 2 are held. Its back is bare and relaxed. It keeps the lattice constants of r²SCAN+rVV10, and was relaxed again in each layer's own cell.", "caveat": "Binding on this face changes with the number of layers. On the bare slab, split water is bound about 0.1 eV (6%) more weakly than with five or six."}, "molecule": {"formula": "C₇H₆O₂", "smiles": "OC(=O)c1ccccc1", "R": "phenyl"}, "equation": "R–COOH → RCOO* + H*", "notation": "* marks what is on the face, and a negative energy is downhill from the clean face and the gas. The H* is on one of the face's anions. A tilt is from the face's normal, and the thickness runs from the clean face's highest atom to each molecule's highest, both other than H, and is averaged over the cell's molecules. The change of work function is that of the vacuum level over the face, against that under the slab. It leaves out band bending.", "layers": [{"molecules_per_nm²": 4.66, "area_per_molecule_Å²": 21.5, "molecules_in_the_cell": 2, "k_points": "3×3", "energy_of_the_equation_per_molecule_eV": {"rev-vdW-DF2": -2.25, "r²SCAN+rVV10": -2.56, "optB88-vdW": -2.5, "BEEF-vdW": -1.74}, "energy_per_area_in_rev-vdW-DF2_eV_per_nm²": -10.5, "change_of_work_function_eV": {"rev-vdW-DF2": -1.94, "r²SCAN+rVV10": -1.99, "optB88-vdW": -1.94, "BEEF-vdW": -1.87}, "tilt_of_each_tail_degrees": [32, 33], "thickness_Å": 5.4, "each_molecule's_bonds_to_the_face_Å": ["O–Sn 2.10", "O–Sn 2.10"], "packings_relaxed_with_the_potential": 455, "DFT's_other_packings_above_it_eV_per_molecule": [0.17, 0.17]}, {"molecules_per_nm²": 3.11, "area_per_molecule_Å²": 32.2, "molecules_in_the_cell": 2, "k_points": "2×3", "energy_of_the_equation_per_molecule_eV": {"rev-vdW-DF2": -2.54, "r²SCAN+rVV10": -2.91, "optB88-vdW": -2.76, "BEEF-vdW": -2.19}, "energy_per_area_in_rev-vdW-DF2_eV_per_nm²": -7.9, "change_of_work_function_eV": {"rev-vdW-DF2": -2.22, "r²SCAN+rVV10": -2.29, "optB88-vdW": -2.23, "BEEF-vdW": -2.15}, "tilt_of_each_tail_degrees": [36, 10], "thickness_Å": 5.3, "each_molecule's_bonds_to_the_face_Å": ["O–Sn 2.14", "O–Sn 2.14, O–Sn 2.17"], "packings_relaxed_with_the_potential": 432, "DFT's_other_packings_above_it_eV_per_molecule": [0.09, 0.28]}, {"molecules_per_nm²": 2.33, "area_per_molecule_Å²": 42.9, "molecules_in_the_cell": 1, "k_points": "3×3", "energy_of_the_equation_per_molecule_eV": {"rev-vdW-DF2": -2.68, "r²SCAN+rVV10": -3.11, "optB88-vdW": -2.86, "BEEF-vdW": -2.38}, "energy_per_area_in_rev-vdW-DF2_eV_per_nm²": -6.2, "change_of_work_function_eV": {"rev-vdW-DF2": -2.47, "r²SCAN+rVV10": -2.57, "optB88-vdW": -2.48, "BEEF-vdW": -2.42}, "tilt_of_each_tail_degrees": [16], "thickness_Å": 5.3, "each_molecule's_bonds_to_the_face_Å": ["O–Sn 2.16, O–Sn 2.19"], "packings_relaxed_with_the_potential": 182, "DFT's_other_packings_above_it_eV_per_molecule": [0.0, 0.02]}], "between_the_densities": {"molecules_per_nm²_with_the_lowest_energy_per_molecule": {"rev-vdW-DF2": 2.33, "r²SCAN+rVV10": 2.33, "optB88-vdW": 2.33, "BEEF-vdW": 2.33}, "one_density_is_within_0.05_eV_of_the_lowest_in_every_method": true, "energy_of_each_added_molecule_eV": {"from 2.33 to 3.11 per nm²": {"rev-vdW-DF2": -2.2, "r²SCAN+rVV10": -2.3, "optB88-vdW": -2.4, "BEEF-vdW": -1.6}, "from 3.11 to 4.66 per nm²": {"rev-vdW-DF2": -1.7, "r²SCAN+rVV10": -1.9, "optB88-vdW": -2.0, "BEEF-vdW": -0.8}}, "note": "An added molecule's energy is a small difference between two layers, which magnifies their errors several times."}, "structure_of_one_layer": {"molecules_per_nm²": 4.66, "cell_Å": [[5.242, 3.666, 0.0], [-3.845, 5.499, 0.0], [0.0, 0.0, 36.0]], "atoms_Å": ["O 0.70 4.58 1.00 held", "Sn 2.62 1.83 2.57 held", "Sn 2.01 5.50 2.16 held", "O 3.22 3.77 2.29 held", "O 0.80 7.23 2.29 held", "O 0.70 4.58 3.62 held", "O 2.62 1.83 4.56 held", "Sn 0.70 4.58 5.63 held", "Sn 1.31 0.92 5.90 held", "O 1.25 6.58 5.74 held", "O 2.76 4.42 5.75 held", "O 2.62 1.83 7.17 held", "O 0.69 4.58 7.78", "Sn 2.62 1.83 9.24", "Sn 2.01 5.50 9.11", "O 3.18 3.81 9.19", "O 0.83 7.18 9.19", "O 0.70 4.58 10.47", "O -1.22 7.32 11.30", "Sn 0.70 4.57 12.56", "Sn 1.31 0.91 12.62", "O 1.26 6.56 12.58", "O 2.76 4.43 12.58", "O 2.60 1.86 13.94", "O 3.32 6.41 1.00 held", "Sn 5.24 3.67 2.57 held", "Sn -0.61 3.67 2.16 held", "O 0.59 1.94 2.29 held", "O -1.82 5.39 2.29 held", "O 3.32 6.41 3.62 held", "O 5.24 3.67 4.56 held", "Sn 3.32 6.42 5.63 held", "Sn 3.93 2.75 5.90 held", "O -1.37 4.74 5.74 held", "O 0.14 2.59 5.75 held", "O 5.24 3.67 7.17 held", "O 3.32 6.41 7.78", "Sn 5.24 3.67 9.24", "Sn -0.61 3.66 9.11", "O 0.56 1.98 9.19", "O -1.79 5.35 9.19", "O 3.32 6.41 10.47", "O 1.39 9.17 11.30", "Sn 3.31 6.42 12.56", "Sn 3.93 2.74 12.62", "O -1.36 4.73 12.58", "O 0.13 2.59 12.58", "O 5.26 3.64 13.94", "O 3.45 6.22 14.65", "C 3.08 6.80 15.74", "O 2.37 7.84 15.81", "C 3.55 6.16 17.00", "C 4.21 4.92 16.95", "C 4.60 4.29 18.12", "C 4.38 4.90 19.36", "C 3.75 6.15 19.41", "C 3.32 6.77 18.24", "H 4.38 4.45 15.98", "H 5.08 3.31 18.06", "H 4.70 4.41 20.28", "H 3.58 6.64 20.37", "H 2.84 7.74 18.27", "O 1.72 3.19 15.81", "C 0.98 4.22 15.74", "O 0.56 4.77 14.65", "C 0.53 4.89 17.00", "C 1.03 4.47 18.24", "C 0.59 5.08 19.41", "C -0.36 6.10 19.35", "C -0.86 6.52 18.12", "C -0.40 5.93 16.94", "H 1.78 3.68 18.27", "H 0.99 4.75 20.37", "H -0.72 6.57 20.28", "H -1.61 7.30 18.06", "H -0.78 6.25 15.97", "H 2.18 2.49 14.72", "H 5.71 3.02 14.72"]}, "run_times": ["rev-vdW-DF2 relaxation of a molecule in VASP, with the learned potential PET-MAD-S choosing the steps (15 atoms): 346 s on 32 vCPUs (AMD EPYC).", "single points of a molecule in VASP, in rev-vdW-DF2, optB88-vdW, BEEF-vdW (15 atoms): 244 s on 32 vCPUs (AMD EPYC).", "single points of a molecule in VASP, in r²SCAN+rVV10 (15 atoms): 182 s on 32 vCPUs (AMD EPYC).", "search over packings with the learned potential PET-MAD-S and D3, 12 runs (70 to 102 atoms): 551 to 1,352 s each on 32 vCPUs (AMD EPYC, Intel Xeon).", "rev-vdW-DF2 relaxation in VASP, with the learned potential PET-MAD-S choosing the steps, 12 runs (63 to 102 atoms): 458 to 984 s each on 32 vCPUs (AMD EPYC).", "rev-vdW-DF2 relaxation in VASP, with the learned potential PET-MAD-S choosing the steps, 4 runs (48 atoms): 467 to 765 s each on 16 vCPUs (AMD EPYC, Intel Xeon).", "single points in VASP, in rev-vdW-DF2, optB88-vdW, BEEF-vdW, 4 runs (63 to 102 atoms): 852 to 1,615 s each on 32 vCPUs (AMD EPYC).", "single points in VASP, in r²SCAN+rVV10, 5 runs (48 to 102 atoms): 1,366 to 2,471 s each on 32 vCPUs (AMD EPYC, Intel Xeon).", "single points in VASP, in rev-vdW-DF2, with spin, 3 runs (63 to 102 atoms): 431 to 909 s each on 32 vCPUs (AMD EPYC).", "single points in VASP, in rev-vdW-DF2, optB88-vdW, BEEF-vdW (48 atoms): 1,299 s on 16 vCPUs (AMD EPYC).", "search over packings with the learned potential PET-MAD-S and D3, 6 runs (59 to 63 atoms): 271 to 427 s each on 16 vCPUs (AMD EPYC, Intel Xeon)."]}